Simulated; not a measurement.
{"reaction": "IrH(CO)4 + SiCl2 → Ir(SiHCl2)(CO)4", "what": "Insertion in the gas: SiCl2 inserts into the Ir–H bond.", "about": "One reaction of two uncharged molecules in the gas. The first is a precursor for atomic layer or chemical vapour deposition, a fragment of one or the product of its earlier exchanges, and the other a co-reactant, etchant, by-product or radical that it may meet. Such reactions run where doses overlap, and are only analogues of those on a surface. The reaction was listed by rule, so the same pair may react faster in another way, and its molecules may never have been made. Each is taken as a monomer, though some, such as BH3 and many of Al's, dimerise. Formulas show which atoms are joined, and no multiple bonds.", "method": {"program": "PySCF 2.15.1, in Gaussian basis sets with density fitting. Elements beyond Kr have scalar-relativistic core potentials, and lighter ones no relativity.", "search": "The learned potential OrbMol-v2 searched each molecule's shapes, conformers and spins. It sought the path from random guesses with the bonds half made, and by drawing the free molecules together, and followed each saddle down on both sides. Isomers of one complex are taken to interconvert freely.", "structures": "The lowest few forms of each molecule and the lowest path's saddles were relaxed in ωB97X-D3(BJ), in def2-TZVP with def2-SVP on C and H. So were that path's intermediates, and the reactants' complex and the deepest one where the potential binds them by over 34 kJ/mol, in one whole spin. That functional also gave the harmonic vibrations (by finite differences), the dipoles, the Mayer bond orders and the Hirshfeld charges, whose free atoms are spherical, spin-restricted Hartree–Fock ones.", "energies": "Single points on those structures in def2-TZVPD, with no counterpoise correction. ωB97M-V is the main method, and each molecule has the spin that is lowest in it. Open shells are unrestricted, and so is a singlet saddle, pair's complex or molecule with a partly filled d shell, where ωB97X-D3(BJ) finds that lower. Those states were tested for stability only in that functional, from which the others start. The d⁰ molecules of Cr, Ru and Os were tested too, unless a doubt says otherwise, but are taken as open shells only where all four functionals prefer that by 8 kJ/mol or more, since exact exchange favours it. Other singlet molecules are restricted and untested. r²SCAN has no exact exchange, and usually puts barriers too low. Spin–orbit coupling is left out, but for the levels of free O, OH and halogen atoms, which are from separate first-order PBE0 runs in our DFT code.", "CCSD(T)": "On restricted Hartree–Fock orbitals with a frozen core, in def2-TZVPP, plus MP2's change on going to def2-QZVPP. It isn't extrapolated to a complete basis. Transition metals' outer s and p shells, and the d shells of Ga to Br and In to I, are correlated in these valence bases with no counterpoise correction, which overbinds their saddles and complexes (by up to 26 kJ/mol, or 39%, in a few tests in MP2).", "thermal_terms": "Ideal gases at 1 bar, of rigid rotors with unscaled harmonic vibrations, each in one conformer. The entropy of modes under about 100 cm⁻¹ is damped by Grimme's formula. All the methods share these terms."}, "known_errors": ["Against measurements on small molecules, ωB97M-V missed three of our five marks. Its reaction enthalpies are off by 7 kJ/mol on average (8%) in 27 cases with no transition metal, which passed, and by 20 (24%) in 14 with one, which missed. Its 16 rates of abstraction are off threefold on average, which passed. Its 12 other rates are off twentyfold, and their changes between like cases by 106%, which missed. The worst are its only two of transition metals: Ti(NMe2)4 with NH3 is ten million times too slow, for no known reason, and Fe(CO)4 with H2, which changes spin, 20,000 times too fast. Its 20 activation energies are off by 7 kJ/mol (42%), which missed. In that order CCSD(T), which lacks that Ti case, is off by 6%, 16%, elevenfold, eightfold and 21%. Four more cases have no calculated rate. Nearly all the rates are of silanes and germanes, and none is of Mo, W, Ru, Rh or Ir, nor of an exchange between centres, a silylation, an addition to an oxo or a transfer of O.", "In 47 random cases with a rate, most of them small, a separate search from other random starts gave one over ten times higher in 1 (2%), by 300,000 times, and over ten times lower in 2.", "DFT refines only the potential's lowest saddle for a stage, unless that fails. "], "molecules": {"IrH(CO)4": {"spin": "singlet", "reacting_bonds": ["Ir–H 1.62 Å, order 0.76"], "charges_e": ["Ir -0.02"], "dipole_D": 0.79, "symmetry_number": 3}, "SiCl2": {"spin": "singlet", "dipole_D": 0.89, "symmetry_number": 2}, "Ir(SiHCl2)(CO)4": {"spin": "singlet", "reacting_bonds": ["Ir–Si 2.39 Å, order 0.78", "Si–H 1.48 Å, order 0.94"], "charges_e": ["Ir -0.03", "Si +0.21"], "dipole_D": 3.22, "symmetry_number": 1}}, "the_parted_bond_in_the_product": "Ir–H 3.30 Å, order 0.00", "reaction_enthalpy_at_298_K_kJ_mol": {"ωB97M-V": -180.0, "PW6B95-D3(BJ)": -182.1, "PBE0-D3(BJ)": -195.9, "r²SCAN-D4": -194.8, "CCSD(T)": -190.2, "range": "15.9 kJ/mol, 8% of their mean size", "signs": "agree"}, "of_which_zero_point_kJ_mol": 6.7, "reaction_entropy_at_298_K_J_mol_K": -174.5, "ωB97M-V_reaction_free_energy_at_1_bar_kJ_mol": {"100 °C": -114.0, "200 °C": -95.4, "300 °C": -76.8, "400 °C": -58.3}, "paths": [{"whole_spin": "singlet", "tries": 192, "path": "The lowest found, which DFT didn't confirm whole, so it has no rate. A lower one may exist.", "stages": [{"no_saddle_in_DFT": "The potential has one between the reactants' complex and the product. DFT converged no saddle from it.", "electronic_energy_of_the_potentials_saddle_over_the_free_reactants_kJ_mol": {"ωB97M-V": 117.2, "PW6B95-D3(BJ)": 100.7, "PBE0-D3(BJ)": 95.9, "r²SCAN-D4": 99.6, "range": "21.3 kJ/mol, 21% of their mean size", "signs": "agree"}}], "lowest_complexes_found": [{"what": "the reactants' complex", "enthalpy_over_the_free_reactants_at_298_K_kJ_mol": {"ωB97M-V": -19.3, "PW6B95-D3(BJ)": -20.7, "PBE0-D3(BJ)": -23.1, "r²SCAN-D4": -15.6, "range": "7.5 kJ/mol, 38% of their mean size", "signs": "agree"}, "entropy_at_298_K_J_mol_K": -168.1, "parting": ["Ir–H 1.62 Å, order 0.76"], "forming": ["Ir–Si 2.84 Å, order 0.29", "Si–H 3.21 Å, order 0.00"], "charge_on_the_first_reactants_atoms_e": 0.38}]}], "run_times": ["search over shapes, conformers and spins, with the learned potential OrbMol-v2, 3 runs (3 to 13 atoms): 10 to 64 s each on 4 vCPUs (AMD EPYC, Intel Xeon).", "ωB97X-D3(BJ) relaxations and vibrations, and single points in four functionals, in PySCF (10 atoms): 663 s on 8 vCPUs (AMD EPYC).", "ωB97X-D3(BJ) relaxations and vibrations, and single points in four functionals, in PySCF (3 atoms): 74 s on 4 vCPUs (AMD EPYC).", "ωB97X-D3(BJ) relaxations and vibrations, and single points in four functionals, in PySCF (13 atoms): 2,247 s on 16 vCPUs (AMD EPYC).", "search for a reaction's path, with the learned potential OrbMol-v2, 2 runs (13 atoms): 215 to 387 s each on 16 vCPUs (AMD EPYC, Intel Xeon).", "ωB97X-D3(BJ) saddle search and vibrations, and single points in four functionals, in PySCF (13 atoms): 6,095 s on 16 vCPUs (Intel Xeon).", "ωB97X-D3(BJ) relaxation of a complex, its vibrations, and single points in four functionals, in PySCF (13 atoms): 1,860 s on 16 vCPUs (AMD EPYC).", "CCSD(T) in a triple-zeta basis, and MP2 in that and a quadruple-zeta one, in PySCF (10 atoms): 3,558 s on 16 vCPUs (AMD EPYC).", "CCSD(T) in a triple-zeta basis, and MP2 in that and a quadruple-zeta one, in PySCF (3 atoms): 32 s on 4 vCPUs (AMD EPYC).", "CCSD(T) in a triple-zeta basis, and MP2 in that and a quadruple-zeta one, in PySCF (13 atoms): 10,715 s on 32 vCPUs (AMD EPYC)."]}